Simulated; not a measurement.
{"material": "Fddd TiSi₂(001) on Fm-3m PbF₂(111)", "family": "metals on semiconductors and insulators", "design": {"substrate": "PbF2", "film": "TiSi2", "fit": 1}, "method": "One abrupt interface between two stoichiometric slabs in vacuum, at 0 K, with the film strained to the substrate. Indices are on the axes of each space group's standard setting. Each crystal was relaxed beforehand in r²SCAN+rVV10 in VASP. The learned potential PET-MAD ranked its faces and endings, and with D3 chose the arrangement, and but for magnetic metals and some other magnets set the film's thinning and inner displacements and each slab's far face, which DFT holds as they are. r²SCAN+rVV10 in our DFT code (PAW, 480 eV, dipole correction) relaxed up to 6 Å on each side of the interface, and the same atoms of each slab alone, for up to three pairs of endings. The values are those of the pair with the highest work of separation less the cost of its two cuts, which is the potential's less what the bare slabs gain in DFT. Band edges are those of the unstrained bulk crystals in HSE06, plus any spin–orbit shift, lined up by the atoms' potentials in each slab's middle, and followed to the interface along any field there. The spin–orbit shifts of PbF₂ are HSE06's own, on that build. They're how far the whole zone's edges move, against the mean potential, when the coupling is turned on.", "check_against_measurements": {"summary": "The barriers were compared with published measurements on 249 pairs, whatever face was measured and with a pair's two barriers related by its measured gap, and were 0.45 eV off for electrons and 0.53 for holes (root mean square), with the largest misses on wide gaps. Their differences between two substrates under one metal beat predicting none, though for electrons only narrowly without the gaps of over 5 eV, but those between two metals on one substrate didn't: they were 0.44 eV off against 0.38, though 70% of those measured at 0.2 eV or more had the right sign. The works were compared with those of 62 pairs, mostly from liquid drops on ceramics or glass and then raised by 28% (the median by which the solid metals' calculated surface energies exceed their liquids' measured surface tensions), and were 0.76 J/m² too high on average, most of all on nitrides, SiC and diamond, and their differences were worse than predicting none (1.04 against 0.54 J/m²). The dipole is unchecked. Where two metals' barriers were calculated to differ by 0.65 eV or more, the measured difference was typically a third of that, so a ranking of metals is the calculation's, and may not hold in real contacts. The 25 electron barriers that were calculated at 0.6 eV or less, with 1.5 eV or more for holes, were 0.5 eV too low on average. About a fifth of the library was added after this comparison: most of its magnets, ordered alloys and semimetals, every crystal of over 24 atoms, and those with Pr, Nd or a noble gas. Eleven electron barriers with those metals, seven of them Cr's, were then 0.77 eV off, or 0.43 without Cr on BN, which was 2.2 eV too low. Three more were stopped unfinished.", "properties": {"electron barrier": {"bar": "missed, with an error in a change of substrate of 0.63 eV, against a bar of 0.40 and 1.31 for predicting no change", "least_change_taken_as_resolved": "0.65 eV"}, "hole barrier": {"bar": "missed, with an error in a change of substrate of 0.80 eV, against a bar of 0.40 and 1.71 for predicting no change", "least_change_taken_as_resolved": "0.8 eV"}}, "failed": {"a barrier's change between two metals on one substrate": "an error of 0.44 eV, against a bar of 0.40 and 0.38 for predicting no change", "work of separation": "an error in a change of 1.04 J/m², against a bar of 0.45 and 0.54 for predicting no change"}}, "known_limit": "Against measurements of liquid metals on crystals with a gap, this method's works of separation did worse than predicting no change. They are those of ideal, clean faces, and can be many times the measured ones, above all on diamond, SiC and nitrides. Our DFT code often warns that a k-mesh, which is shifted off Γ, lacks the crystal's symmetry. For 107 bulk crystals with that warning, the HSE06 gaps were within 0.1 eV of VASP's. Its effect on the slabs is untested.", "warnings": ["Nothing tests how far the two crystals would react in time, or whether this interface could be grown. Other faces, endings or oxygen contents can give very different values."], "caution": "Some of these results are doubtful; see the notes after them.", "substrate": {"formula": "PbF2", "space_group": "Fm-3m", "lattice_lengths_A": [5.894, 5.894, 5.894], "face": "(111)", "cells_in_the_ending": 1, "outer_planes_before_relaxing": "F, Pb at 0.9 Å, F at 1.7 Å", "on_the_relaxed_bare_face": "each element's outermost atom lies at a depth of 0.0 Å for F and 0.6 Å for Pb", "hse06_gap_eV": 5.32, "r2scan_rvv10_gap_without_spin_orbit_coupling_eV": 4.88, "spin_orbit_coupling_included": true, "bare_ionisation_energy_eV": 7.54, "bare_electron_affinity_eV": 2.21}, "film": {"formula": "TiSi2", "space_group": "Fddd", "lattice_lengths_A": [4.777, 8.226, 8.508], "face": "(001)", "cells_in_the_ending": 1, "outer_planes_before_relaxing": "TiSi₂, TiSi₂ at 2.1 Å", "on_the_relaxed_bare_face": "each element's outermost atom lies at a depth of 0.0 Å for Si and 0.0 Å for Ti", "note": "The lattice lengths are the unstrained crystal's, and the bare levels the strained film's.", "bare_work_function_eV": 3.6}, "fit": "3 cells of TiSi₂(001) on 4 of PbF₂(111), with [310] along [10-1], in 60.2 Å² and 126 atoms; the film is strained by +1.3% and +0.7% in the plane and +0.0% along its normal", "values": {"electron_barrier_eV": 1.1, "hole_barrier_eV": 4.22, "work_of_separation_J_per_m2": 1.16, "shortest_distance_across_A": 1.78, "interface_dipole_eV": 0.28}, "standard_errors": {}, "definitions": {"electron_barrier_eV": "The substrate's conduction edge less the Fermi level.", "hole_barrier_eV": "The Fermi level less the substrate's valence edge.", "work_of_separation_J_per_m2": "The energy to part the interface into two relaxed slabs, with the film still strained.", "shortest_distance_across_A": "The shortest distance between an atom of the substrate and one of the film.", "interface_dipole_eV": "How far joining raises the film's levels against the substrate's, from where a common vacuum level puts them."}, "search": ["the learned potential PET-MAD, with D3's dispersion, relaxed 32 placings, and has a work of separation of 1.25 J/m² for this one", "PbF₂ ends, before relaxing and in one cell of its face, in F, Pb at 0.9 Å, F at 1.7 Å", "TiSi₂ ends, before relaxing and in one cell of its face, in TiSi₂, TiSi₂ at 2.1 Å"], "other_endings": [], "bonding": "shortest distance across 1.78 Å (Si–F, the film's atom first); contacts within 1.17 times their covalent radii and 0.7 Å of both atoms' shortest: Si–F 1.7 per nm² at 1.78 Å, Ti–F 5.0 per nm² at 1.92–1.98 Å, Si–Pb 3.3 per nm² at 2.75–2.87 Å", "structure": {"cell_A": [[8.335, 0.0, 0.0], [-4.168, 7.218, 0.0], [0.0, 0.0, 44.8]], "symbols": "F Pb F F Pb F F Pb F F Pb F F Pb F F Pb F F Pb F F Pb F F Pb F F Pb F F Pb F F Pb F F Pb F F Pb F F Pb F F Pb F F Pb F F Pb F F Pb F F Pb F F Pb F F Pb F F Pb F F Pb F Ti Si Si Ti Si Si Ti Si Si Ti Si Si Ti Si Si Ti Si Si Ti Si Si Ti Si Si Ti Si Si Ti Si Si Ti Si Si Ti Si Si Ti Si Si Ti Si Si Ti Si Si Ti Si Si Ti Si Si Ti Si Si", "substrate_atoms": 72, "positions_from_the_learned_potential_A": [[-0.0, 0.01, 6.57], [2.08, 1.21, 7.23], [-0.0, 2.41, 8.15], [2.09, 1.21, 9.69], [-0.0, 2.41, 10.62], [-0.0, 0.0, 11.49], [0.0, 2.41, 13.19], [-0.0, 0.0, 14.04], [2.08, 1.2, 14.89], [-0.0, 0.0, 16.59], [2.08, 1.2, 17.44], [0.0, 2.41, 18.29], [2.08, 1.2, 19.99], [0.04, 2.4, 20.82], [4.16, 7.07, 21.69], [-0.25, 1.94, 23.45], [3.99, 6.91, 24.08], [0.91, 0.89, 25.78], [-2.08, 3.62, 6.57], [-0.01, 4.82, 7.23], [-2.08, 6.02, 8.15], [0.0, 4.82, 9.69], [-2.09, 6.02, 10.62], [-2.08, 3.61, 11.49], [-2.08, 6.02, 13.19], [-2.08, 3.61, 14.04], [-0.0, 4.81, 14.89], [-2.08, 3.61, 16.59], [0.0, 4.81, 17.44], [-2.08, 6.02, 18.29], [0.0, 4.81, 19.99], [-2.08, 6.01, 20.78], [-1.84, 3.77, 21.84], [-2.09, 5.99, 23.64], [-1.74, 3.55, 24.22], [0.33, 5.38, 25.65], [4.17, 0.01, 6.57], [6.24, 1.21, 7.23], [4.17, 2.41, 8.15], [6.25, 1.21, 9.69], [4.16, 2.41, 10.62], [4.17, 0.0, 11.49], [4.17, 2.41, 13.19], [4.17, 0.0, 14.04], [6.25, 1.2, 14.89], [4.17, 0.0, 16.59], [6.25, 1.2, 17.44], [4.17, 2.41, 18.29], [6.25, 1.2, 19.99], [4.16, 2.41, 20.81], [3.9, 0.11, 21.82], [4.99, 2.19, 23.29], [4.03, 0.23, 24.25], [6.2, 0.56, 25.88], [2.08, 3.62, 6.57], [4.16, 4.82, 7.23], [2.08, 6.02, 8.15], [4.17, 4.82, 9.69], [2.08, 6.02, 10.62], [2.08, 3.61, 11.49], [2.08, 6.02, 13.19], [2.08, 3.61, 14.04], [4.17, 4.81, 14.89], [2.08, 3.61, 16.59], [4.17, 4.81, 17.44], [2.08, 6.02, 18.29], [4.17, 4.81, 19.99], [2.05, 5.95, 20.8], [2.11, 3.6, 21.54], [1.68, 6.39, 23.39], [2.49, 4.08, 25.41], [4.69, 2.98, 25.74], [-1.59, 4.25, 38.23], [1.25, 4.13, 38.22], [-0.26, 1.96, 38.23], [0.49, 5.45, 36.16], [1.9, 3.06, 36.12], [-0.92, 3.04, 36.12], [0.49, 3.05, 34.02], [7.43, 0.6, 34.03], [1.89, 5.49, 34.03], [6.75, 1.85, 31.95], [-0.19, 4.28, 31.94], [1.18, 1.8, 31.93], [-1.6, 4.23, 29.85], [1.16, 4.27, 29.83], [-0.18, 1.86, 29.85], [0.58, 0.65, 27.67], [1.72, 3.06, 27.82], [-0.9, 2.93, 27.79], [2.57, 6.65, 38.23], [-2.92, 6.54, 38.22], [3.91, 4.37, 38.23], [0.49, 0.64, 36.16], [-2.27, 5.46, 36.12], [3.25, 5.44, 36.12], [4.66, 5.45, 34.02], [3.26, 3.01, 34.03], [1.89, 0.68, 34.03], [2.57, 4.25, 31.94], [3.97, 6.7, 31.92], [5.32, 4.22, 31.93], [2.58, 6.67, 29.75], [-2.99, 6.65, 29.85], [3.96, 4.29, 29.81], [4.65, 3.04, 27.73], [-2.31, 5.54, 27.8], [3.46, 5.47, 27.66], [2.57, 1.84, 38.23], [5.41, 1.73, 38.22], [-0.26, 6.77, 38.23], [4.66, 3.05, 36.16], [6.07, 0.65, 36.12], [3.25, 0.63, 36.12], [4.66, 0.64, 34.02], [-0.91, 5.42, 34.03], [6.06, 3.08, 34.03], [-1.59, 6.65, 31.95], [3.98, 1.87, 31.93], [1.19, 6.62, 31.92], [2.59, 1.84, 29.82], [5.33, 1.82, 29.86], [-0.17, 6.63, 29.85], [0.38, 5.37, 27.64], [6.05, 0.8, 27.6], [3.43, 0.54, 27.81]], "relaxed_positions_A": [[-0.0, 0.01, 6.57], [2.08, 1.21, 7.23], [-0.0, 2.41, 8.15], [2.09, 1.21, 9.69], [-0.0, 2.41, 10.62], [0.0, 0.0, 11.49], [0.0, 2.41, 13.19], [0.0, 0.0, 14.04], [2.08, 1.2, 14.89], [0.0, 0.0, 16.59], [2.08, 1.2, 17.44], [0.0, 2.41, 18.29], [2.08, 1.2, 19.99], [0.04, 2.38, 20.87], [4.15, 7.09, 21.63], [-0.28, 1.99, 23.4], [3.96, 6.89, 24.08], [1.01, 0.82, 25.72], [-2.08, 3.62, 6.57], [-0.01, 4.82, 7.23], [-2.08, 6.02, 8.15], [0.0, 4.82, 9.69], [-2.09, 6.02, 10.62], [-2.08, 3.61, 11.49], [-2.08, 6.02, 13.19], [-2.08, 3.61, 14.04], [0.0, 4.81, 14.89], [-2.08, 3.61, 16.59], [0.0, 4.81, 17.44], [-2.08, 6.02, 18.29], [0.0, 4.81, 19.99], [-2.08, 6.01, 20.82], [-1.87, 3.75, 21.81], [-2.1, 5.98, 23.51], [-1.76, 3.55, 24.23], [0.36, 5.34, 25.59], [4.17, 0.01, 6.57], [6.24, 1.21, 7.23], [4.17, 2.41, 8.15], [6.25, 1.21, 9.69], [4.16, 2.41, 10.62], [4.17, 0.0, 11.49], [4.17, 2.41, 13.19], [4.17, 0.0, 14.04], [6.25, 1.2, 14.89], [4.17, 0.0, 16.59], [6.25, 1.2, 17.44], [4.17, 2.41, 18.29], [6.25, 1.2, 19.99], [4.17, 2.41, 20.86], [3.9, 0.12, 21.79], [4.99, 2.16, 23.26], [4.01, 0.24, 24.26], [6.23, 0.52, 25.8], [2.08, 3.62, 6.57], [4.16, 4.82, 7.23], [2.08, 6.02, 8.15], [4.17, 4.82, 9.69], [2.08, 6.02, 10.62], [2.08, 3.61, 11.49], [2.08, 6.02, 13.19], [2.08, 3.61, 14.04], [4.17, 4.81, 14.89], [2.08, 3.61, 16.59], [4.17, 4.81, 17.44], [2.08, 6.02, 18.29], [4.17, 4.81, 19.99], [2.04, 5.96, 20.83], [2.1, 3.61, 21.57], [1.65, 6.41, 23.34], [2.53, 4.04, 25.28], [4.67, 2.9, 25.7], [-1.56, 4.24, 38.24], [1.28, 4.12, 38.23], [-0.22, 1.96, 38.23], [0.53, 5.45, 36.17], [1.94, 3.05, 36.13], [-0.88, 3.03, 36.12], [0.53, 3.04, 34.03], [7.47, 0.6, 34.03], [1.93, 5.48, 34.03], [6.8, 1.84, 31.94], [-0.15, 4.27, 31.93], [1.23, 1.8, 31.92], [-1.56, 4.2, 29.82], [1.2, 4.27, 29.79], [-0.13, 1.84, 29.83], [0.66, 0.64, 27.61], [1.72, 3.1, 27.73], [-0.86, 2.85, 27.75], [2.61, 6.65, 38.24], [-2.88, 6.53, 38.23], [3.94, 4.36, 38.23], [0.53, 0.64, 36.17], [-2.23, 5.46, 36.13], [3.29, 5.44, 36.12], [4.7, 5.45, 34.03], [3.3, 3.0, 34.03], [1.93, 0.67, 34.03], [2.61, 4.25, 31.91], [4.0, 6.69, 31.91], [5.36, 4.2, 31.93], [2.61, 6.64, 29.7], [-2.95, 6.63, 29.83], [4.0, 4.28, 29.77], [4.77, 3.01, 27.68], [-2.27, 5.51, 27.79], [3.5, 5.44, 27.58], [2.61, 1.83, 38.24], [5.45, 1.72, 38.23], [-0.22, 6.77, 38.23], [4.7, 3.04, 36.17], [6.11, 0.65, 36.13], [3.29, 0.63, 36.12], [4.7, 0.63, 34.03], [-0.87, 5.41, 34.03], [6.1, 3.07, 34.03], [-1.55, 6.65, 31.94], [4.03, 1.87, 31.92], [1.23, 6.61, 31.91], [2.63, 1.85, 29.77], [5.4, 1.78, 29.83], [-0.15, 6.62, 29.84], [0.37, 5.4, 27.57], [6.09, 0.73, 27.56], [3.48, 0.53, 27.8]], "largest_force_eV_per_A": 0.038}, "notes_on_the_results": {"warnings": ["The joined cell has rearranged, moving an atom of F in PbF₂ by 2.1 Å, and another search could end elsewhere.", "The crystals have begun to react or mix, and the values include that. These atoms have lost at least half of their shortest bonds to their own crystal, and are bonded to the other: 1 F of PbF₂ (from Pb to Ti) and 1 Pb of PbF₂ (from F to Si).", "The comparison with measurements had no search of the whole zone, and took every spin–orbit shift from r²SCAN, so it doesn't test how the edges of PbF₂ are found here."]}, "run_times": ["structure search with the learned potential PET-MAD and D3 (126 atoms): 341 s on 16 vCPUs (AMD EPYC).", "r²SCAN+rVV10 potentials and edges of a bulk crystal in our DFT code (3 atoms): 5 s on 16 vCPUs (AMD EPYC).", "HSE06 band edges of a bulk crystal in our DFT code (3 atoms): 6 s on 16 vCPUs (AMD EPYC).", "r²SCAN+rVV10 relaxation of a slab in our DFT code, 3 runs (54 to 126 atoms): 36 to 737 s each on 16 vCPUs (AMD EPYC, Intel Xeon).", "r²SCAN+rVV10 single point of a slab in our DFT code (126 atoms): 195 s on 60 vCPUs (Intel Xeon).", "r²SCAN+rVV10 single point of a slab in our DFT code, 2 runs (54 to 72 atoms): 34 to 90 s each on 16 vCPUs (AMD EPYC, Intel Xeon).", "HSE06 band edges of PbF₂, at listed points and over the zone, in our DFT code (3 atoms): 8 s on 16 vCPUs (AMD EPYC).", "HSE06 band edges of PbF₂ over the zone, without and with spin–orbit coupling, each started from r²SCAN, in our DFT code (3 atoms): 28 s on 16 vCPUs (Intel Xeon)."]}